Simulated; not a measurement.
{"series": "Local modes of Si_In–v_In(-1) across hosts", "what_changes": "the host", "about": "These values are gathered from the members' own records, and the series may have further members that aren't given here. A pair of members is compared in the methods that have both. The methods disagree on it if two put it in opposite orders, each by more than any stated margin, and it's otherwise too close to tell if one is within that margin. Signs are counted likewise. A percentage is null where the mean size is within the margin. Agreement between methods doesn't show that they're right.", "quantities": [{"quantity": "the harmonic wavenumber of the highest local vibrational mode of the defect's light atoms and their neighbours, in cm⁻¹", "methods_and_checks": ["Plane-wave PAW DFT in VASP, by finite displacements, in cells of 64 to 224 sites. Each method relaxes the defect itself, on one fixed lattice. A mode counts as local only outside the host's phonon bands, so a defect with none may still vibrate faster than one whose mode lies in a gap between them. Another method's value is for the mode that is highest in r²SCAN, though it may not be that method's own highest. It's r²SCAN's value times their ratio, which may be from a smaller cell or fewer k-points. A small v is a vacancy. For modes of heavier atoms, r²SCAN passed a check against 45 measured lines in semiconductors, with none in an oxide. It found no mode for one. Its harmonic values of the rest were 2.0% off on average and 9% at worst, and its changes between defects in one host were 8% off, with the right sign in 269 of the 270 that were over 3%. HSE06 was about 2% off, and PBEsol and RPBE 3 to 4% too low."], "members": [{"member": "In₀.₅Ga₀.₅As, with In and Ga in alternate (001) planes (the real alloy is mostly random)", "note": "In r²SCAN it lies 36% above the host's phonon bands. The light atom with the largest share is Si (83%), which is nearest to As at 2.40 Å and As at 2.43 Å. A small gap between its levels may soften it.", "r²SCAN": 362.0, "HSE06": 375.0, "PBEsol": 348.0, "RPBE": 357.0}, {"member": "zinc-blende InP", "note": "In r²SCAN it lies 30% above the host's phonon bands. The light atom with the largest share is Si (62%), which is nearest to P at 2.25 Å and P at 2.32 Å. A small gap between its levels may soften it.", "r²SCAN": 444.0, "HSE06": 454.0, "PBEsol": 431.0, "RPBE": 441.0}], "agreement": {"margin": 10.0, "all methods": {"on_each_member's_sign": {"agree": 2, "disagree": 0}, "on_each_pair's_order": {"agree": 1, "disagree": 0}}, "HSE06 against r²SCAN": {"on_each_member's_sign": {"agree": 2, "disagree": 0}, "on_each_pair's_order": {"agree": 1, "disagree": 0}, "mean_difference": 11.5, "mean_absolute_difference_as_percent_of_the_mean_size": 2.9, "mean_absolute_difference_in_changes_between_members_as_percent_of_their_mean_size": 3.7}, "PBEsol against r²SCAN": {"on_each_member's_sign": {"agree": 2, "disagree": 0}, "on_each_pair's_order": {"agree": 1, "disagree": 0}, "mean_difference": -13.5, "mean_absolute_difference_as_percent_of_the_mean_size": 3.3, "mean_absolute_difference_in_changes_between_members_as_percent_of_their_mean_size": 1.2}, "RPBE against r²SCAN": {"on_each_member's_sign": {"agree": 2, "disagree": 0}, "on_each_pair's_order": {"agree": 1, "disagree": 0}, "mean_difference": -4.0, "mean_absolute_difference_as_percent_of_the_mean_size": 1.0, "mean_absolute_difference_in_changes_between_members_as_percent_of_their_mean_size": 2.4}}}]}